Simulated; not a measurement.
{"formula": "Ca2MnGa3", "space_group": "Cmcm", "property": "plasma frequency and Fermi velocity", "method": {"name": "r²SCAN", "program": "The DFT code and BoltzTraP2 26.3.1", "known_error": "In our tests on 28 metals, its plasma frequencies missed the measured ones by 13% in the median and were mostly too high, most of all in the magnets Fe and FeSn, at 1.7 and 2.6 times the measured."}, "notes": ["BoltzTraP2 interpolated the bands from 1356 irreducible k-points. The sums over the Fermi surface are at 300 K, without spin–orbit coupling. The plasma frequency is Drude's, unscreened. All electrons are taken to have one mean free path λ, which isn't calculated. Correlations that make electrons heavier are left out.", "These are the figures of the magnetic order that is given, and can change much with that order.", "The remaining notes are on the crystal's structure and ground state.", "r²SCAN can give a metal moments that are too large, or that the real one lacks, and can choose the wrong order."], "structure": {"cell": {"a": 5.695, "b": 9.184, "c": 9.244}, "sites": [["Ca", "8f", 0, 0.3333, 0.0669], ["Mn", "4c", 0, 0.8513, 0.25], ["Ga", "4a", 0, 0, 0], ["Ga", "8g", 0.2339, 0.5943, 0.25]], "relaxed_in": "r²SCAN", "starting_structure": "a guess, made by putting other elements into another crystal's structure, and relaxing or resizing it with learned potentials"}, "values": {"plasma_frequency_eV": 2.83, "rms_fermi_velocity_1e5_m_per_s": 4.62, "resistivity_times_mean_free_path_1e-16_ohm_m2": 29.6, "lowest_plasma_frequency_eV": 1.13, "highest_plasma_frequency_eV": 3.74, "resistivity_times_mean_free_path_along_best_axis_1e-16_ohm_m2": 18.2, "resistivity_times_mean_free_path_along_worst_axis_1e-16_ohm_m2": 152}, "ground_state": {"method": "r²SCAN", "program": "dft", "energy_above_hull_meV_per_atom": 37, "magnetic_order": "antiferromagnetic"}, "notes_on_the_results": {"notes": ["The plasma frequency is 3.74 eV along a, 2.95 along c and 1.13 along b, with a root mean square of 2.83. On their own k-mesh, these sums have 0.29 states per eV and atom at the Fermi level.", "The resistivity times λ is 18.2 × 10⁻¹⁶ Ω m² along a, 25.2 along c and 152 along b, with a harmonic mean of 29.6."]}, "run_times": {"this_property": ["r²SCAN single point with band energies, 11 runs (24 atoms, 180 k-points, spin-polarised): from 92 s (bands at 39 k-points) to 7.3 min (bands at 320 k-points) on 16 vCPUs, summing to 40 min.", "BoltzTraP2, band interpolation and Boltzmann transport, 5 runs (24 atoms): from 4 s (16 bands, 39 irreducible k-points) to 15 s (18 bands, 1,356 irreducible k-points) on 4 vCPUs (Intel Xeon), summing to 32 s.", "Together these used 11 vCPU-hours."]}}